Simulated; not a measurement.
{"material": "amorphous As₃₉Si₈Ge₆Se₄₇", "family": "chalcogenide glasses", "design": {"Ge": 6, "As": 39, "Sb": 0, "Si": 8, "Ga": 0, "chalcogens": {"Se": 100}}, "nominal_atomic_percent": {"As": 39, "Si": 8, "Ge": 6, "Se": 47.0}, "method": "One small cell of this glass, which a learned potential quenched from the melt. r²SCAN-D3 in the DFT code relaxed the atoms without spin, in a cell whose volume the potential had set, and HSE06 was run on the result. A gap lies between a cell's highest filled and lowest empty levels at Γ. The gap without tail states leaves about four orbitals per hundred atoms out of each band. The formation energy is from the elements' crystals, with no correction. The quench is many orders of magnitude faster than any real melt's, and the glass has no hydrogen or pores, so a deposited film may be denser or lighter. This composition may crystallise or unmix when it is really melted. In tests r²SCAN-D3 lowered the potential's resting cells by 20 to 75 meV/atom, so the potential's structures are approximate.", "check_against_measurements": "None of these values has been checked against measurements.", "atoms_in_the_cell": {"As": 32, "Ge": 5, "Se": 39, "Si": 7}, "shows_crystalline_order": false, "formation_energy_ev_per_atom": -0.106, "r2scan_gap_ev": 0.262, "r2scan_gap_without_tail_states_ev": 1.625, "hse06_gap_ev": 0.416, "hse06_gap_without_tail_states_ev": 2.08, "relaxation": {"converged": true, "steps": 9, "energy_change_ev": -0.838, "largest_force_left_ev_per_angstrom": 0.03}, "structure_from_the_learned_potential": {"cubic_cell_side_angstrom": 13.566, "positions_angstrom": {"As": [[12.038, 2.671, 3.564], [1.44, 4.653, 4.029], [12.561, 7.694, 5.866], [0.777, 5.902, 1.985], [7.35, 4.623, 2.157], [8.655, 0.385, 6.407], [8.08, 4.282, 13.333], [8.024, 2.285, 2.784], [7.383, 6.49, 5.901], [6.83, 12.903, 9.321], [11.824, 10.642, 9.273], [5.054, 6.051, 5.137], [5.208, 12.431, 13.481], [7.226, 11.12, 10.984], [6.787, 12.788, 3.575], [9.196, 13.484, 13.337], [0.916, 2.319, 3.258], [1.674, 10.408, 6.157], [2.365, 7.987, 6.212], [13.107, 12.54, 8.307], [12.642, 4.732, 4.811], [7.582, 3.724, 7.99], [9.208, 13.205, 8.741], [9.627, 10.876, 8.026], [1.506, 8.218, 2.622], [1.809, 11.052, 8.553], [10.268, 3.813, 0.906], [4.402, 10.644, 8.337], [6.702, 6.05, 8.264], [0.957, 0.963, 5.422], [4.404, 5.511, 7.528], [4.62, 11.552, 3.132]], "Ge": [[12.872, 9.342, 2.68], [12.03, 1.24, 5.561], [4.162, 8.702, 0.156], [3.508, 3.854, 12.008], [13.187, 3.879, 7.042]], "Se": [[8.132, 4.208, 5.694], [13.324, 11.62, 3.254], [3.483, 3.295, 0.748], [7.022, 12.223, 5.917], [10.57, 7.326, 7.208], [11.863, 5.058, 13.19], [7.432, 1.448, 0.589], [5.746, 10.306, 1.159], [3.649, 13.114, 1.639], [10.607, 1.438, 12.065], [4.447, 8.362, 5.068], [9.57, 5.421, 2.577], [11.379, 2.427, 7.517], [10.384, 13.324, 1.863], [11.525, 7.765, 10.841], [11.272, 8.107, 3.886], [0.066, 5.589, 8.636], [5.574, 4.529, 11.036], [5.516, 2.449, 7.722], [11.743, 9.839, 0.652], [12.879, 10.046, 6.382], [6.742, 1.068, 10.993], [0.096, 0.389, 10.159], [10.597, 12.925, 5.404], [1.646, 2.618, 7.006], [3.421, 7.58, 8.34], [8.45, 6.598, 12.644], [0.006, 13.139, 13.496], [4.593, 6.699, 1.373], [3.396, 12.821, 8.222], [4.779, 8.272, 11.437], [3.525, 11.747, 11.9], [3.071, 2.049, 10.581], [10.931, 11.442, 11.367], [10.205, 4.649, 9.853], [1.88, 9.249, 0.461], [8.124, 9.564, 9.398], [6.028, 1.488, 3.881], [2.095, 5.73, 12.103]], "Si": [[5.247, 2.502, 10.004], [11.512, 6.35, 9.04], [12.175, 11.981, 1.326], [10.413, 5.976, 11.703], [12.141, 13.34, 11.728], [2.763, 5.47, 0.735], [4.938, 10.429, 10.688]]}}, "structure_relaxed_by_dft": {"cubic_cell_side_angstrom": 13.566, "positions_angstrom": {"As": [[11.898, 2.808, 3.625], [1.433, 4.607, 4.093], [12.511, 7.703, 5.907], [0.8, 5.832, 2.001], [7.289, 4.581, 2.097], [8.656, 0.273, 6.3], [8.07, 4.261, 13.272], [7.972, 2.27, 2.809], [7.292, 6.403, 5.645], [6.912, 12.996, 9.318], [11.869, 10.664, 9.32], [4.909, 5.973, 5.051], [5.021, 12.407, 0.009], [7.289, 11.309, 11.079], [6.706, 12.849, 3.521], [9.191, 13.435, 13.424], [0.761, 2.341, 3.219], [1.779, 10.399, 6.335], [2.502, 8.005, 6.205], [13.04, 12.571, 8.329], [12.646, 4.823, 4.882], [7.615, 3.662, 7.83], [9.263, 13.153, 8.61], [9.647, 10.786, 8.041], [1.531, 8.162, 2.603], [1.951, 11.089, 8.682], [10.202, 3.857, 1.019], [4.551, 10.683, 8.291], [6.758, 6.023, 8.082], [0.97, 0.978, 5.369], [4.39, 5.47, 7.525], [4.521, 11.626, 3.244]], "Ge": [[12.872, 9.299, 2.69], [12.041, 1.268, 5.568], [4.086, 8.712, 0.15], [3.54, 3.889, 11.868], [13.186, 3.846, 7.052]], "Se": [[8.255, 4.185, 5.578], [13.397, 11.591, 3.243], [3.629, 3.343, 0.638], [7.117, 12.07, 5.788], [10.554, 7.219, 7.233], [11.812, 5.041, 13.294], [7.415, 1.299, 0.65], [5.617, 10.272, 1.326], [3.397, 13.038, 1.685], [10.553, 1.496, 12.236], [4.581, 8.352, 5.035], [9.425, 5.508, 2.676], [11.38, 2.405, 7.558], [10.305, 13.107, 1.987], [11.691, 7.699, 10.867], [11.184, 8.246, 3.969], [0.095, 5.548, 8.646], [5.572, 4.575, 10.813], [5.512, 2.364, 7.6], [11.783, 9.794, 0.636], [12.941, 10.051, 6.482], [7.018, 1.331, 10.813], [13.538, 0.476, 10.16], [10.706, 12.864, 5.425], [1.599, 2.512, 7.074], [3.498, 7.569, 8.325], [8.456, 6.62, 12.709], [13.548, 13.129, 13.533], [4.652, 6.682, 1.209], [3.482, 12.866, 8.254], [4.85, 8.44, 11.48], [3.468, 11.804, 11.882], [3.166, 1.977, 10.54], [10.858, 11.573, 11.361], [10.131, 4.704, 9.906], [1.766, 9.131, 0.396], [8.142, 9.627, 9.558], [5.918, 1.516, 3.864], [2.051, 5.712, 12.081]], "Si": [[5.307, 2.489, 9.864], [11.541, 6.28, 9.078], [12.189, 11.953, 1.345], [10.427, 6.024, 11.792], [12.102, 13.425, 11.774], [2.759, 5.467, 0.689], [5.014, 10.594, 10.643]]}}, "run_times": ["a learned potential's quench at 0.5 K/ps in LAMMPS, 4 melts to a run, 4 runs (400 atoms): 4,734 to 7,288 s each on 4 vCPUs (AMD EPYC, Intel Xeon).", "a learned potential's quench of 6 small cells in LAMMPS (81 atoms): 281 s on 4 vCPUs (AMD EPYC).", "r²SCAN-D3 relaxation, 6 runs (81 to 83 atoms): 170 to 604 s each on 16 vCPUs (Intel Xeon).", "r²SCAN-D3 single point, 6 runs (81 to 83 atoms): 12 to 22 s each on 16 vCPUs (Intel Xeon).", "HSE06 single point, 6 runs (81 to 83 atoms): 29 to 70 s each on 16 vCPUs (AMD EPYC, Intel Xeon)."]}